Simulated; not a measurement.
{"formula": "Zr3V2Ge3", "space_group": "P6_3/mcm", "property": "magnetic ground state among collinear orders", "method": {"name": "r²SCAN", "program": "dft", "known_error": "On metals of V to Ni other than oxides and halides in our tests, it told rightly whether a magnet has a net moment or is an antiferromagnet in 82 of 96, made strong magnets' net moments 14% too large on average, and gave moments to 13 of 22 that have no magnetic order. Its competing phases and elements may have used any of our builds. Put on one zero, their energies agreed within 0.13 meV per atom in nine of ten, but about one magnetic run in fifty ended in another state."}, "notes": ["The moments are spins alone, and a site's is that within a sphere whose radius is about 0.4 of its atom's shortest bond.", "Plain r²SCAN's moments in the antiferromagnetic metals that we tested were about right where the measured ones are large, but 1 to 2 μB too high where those are about 2 μB or less. Plain r²SCAN also gives moments, small or large, to many metals that have no magnetic order."], "caution": "Some of these results are doubtful; see the notes after them.", "structure": {"cell": {"a": 7.799, "c": 5.305}, "sites": [["Zr", "6g", 0.2522, 0, 0.25], ["V", "4d", "1/3", "2/3", 0], ["Ge", "6g", 0.6037, 0, 0.25]], "relaxed_in": "r²SCAN", "starting_structure": "a guess, made by putting other elements into a known structure and scaling its cell"}, "values": {"magnetic_order": "antiferromagnetic", "kind_of_order_is_decided_in_this_method": true, "net_moment_μB_per_formula_unit": 0.0, "site_moments_μB": {"V": [1.5, -1.5]}, "list_of_orders": [{"order": "the ground state's order (spins opposed in all of the V–V pairs at 2.63 Å and none at 4.49 Å)", "energy_meV_per_magnetic_atom": -105}, {"order": "spins opposed in all of the V–V pairs at 2.63 Å and 1/3 at 4.49 Å", "energy_meV_per_magnetic_atom": -61}, {"order": "spins opposed in all of the V–V pairs at 2.63 Å and 2/3 at 4.49 Å (1.0 μB on V)", "energy_meV_per_magnetic_atom": -30}, {"order": "spins opposed in all of the V–V pairs at 2.63 Å and all at 4.49 Å (0.9 μB on V)", "energy_meV_per_magnetic_atom": -22}, {"order": "no moments", "energy_meV_per_magnetic_atom": 0}]}, "ground_state": {"method": "r²SCAN", "program": "dft", "energy_above_hull_meV_per_atom": 39}, "notes_on_the_results": {"notes": ["By their coarse meshes of k-points, the list's energies can be several meV off.", "Spins are opposed in all of the V–V pairs at 2.65 Å. The spins form alternating (001) layers, 2.7 Å apart. Only some starts reach its moments, and DFT often gives such a metal moments that the real one lacks, so this one's may not be real.", "This is the lowest state found from 16 collinear starts. The list's distances and energies, per V, are from rougher runs with fewer k-points, on the structure relaxed from parallel spins. With the two compared states relaxed and with the full k-points, this state lies 117 meV per V below the state without moments."]}}